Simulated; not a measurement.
{"material": "Pm-3m TmAu(110) on I4₁/amd CaCrO₄(101)", "family": "metals on semiconductors and insulators", "design": {"substrate": "CaCrO4", "film": "TmAu", "fit": 1}, "method": "One abrupt interface between two stoichiometric slabs in vacuum, at 0 K, with the film strained to the substrate. Indices are on the axes of each space group's standard setting. Each crystal was relaxed beforehand in r²SCAN+rVV10 in VASP. The learned potential PET-MAD ranked its faces and endings, and with D3 chose the arrangement, and but for magnetic metals and some other magnets set the film's thinning and inner displacements and each slab's far face, which DFT holds as they are. r²SCAN+rVV10 in our DFT code (PAW, 480 eV, dipole correction) relaxed up to 6 Å on each side of the interface, and the same atoms of each slab alone, for up to three pairs of endings. The values are those of the pair with the highest work of separation less the cost of its two cuts, which is the potential's less what the bare slabs gain in DFT. Band edges are those of the unstrained bulk crystals in HSE06, plus any spin–orbit shift from r²SCAN in VASP, lined up by the atoms' potentials in each slab's middle, and followed to the interface along any field there.", "check_against_measurements": {"summary": "The barriers were compared with published measurements on 249 pairs, whatever face was measured and with a pair's two barriers related by its measured gap, and were 0.45 eV off for electrons and 0.53 for holes (root mean square), with the largest misses on wide gaps. Their differences between two substrates under one metal beat predicting none, though for electrons only narrowly without the gaps of over 5 eV, but those between two metals on one substrate didn't: they were 0.44 eV off against 0.38, though 70% of those measured at 0.2 eV or more had the right sign. The works were compared with those of 62 pairs, mostly from liquid drops on ceramics or glass and then raised by 28% (the median by which the solid metals' calculated surface energies exceed their liquids' measured surface tensions), and were 0.76 J/m² too high on average, most of all on nitrides, SiC and diamond, and their differences were worse than predicting none (1.04 against 0.54 J/m²). The dipole is unchecked. Where two metals' barriers were calculated to differ by 0.65 eV or more, the measured difference was typically a third of that, so a ranking of metals is the calculation's, and may not hold in real contacts. The 25 electron barriers that were calculated at 0.6 eV or less, with 1.5 eV or more for holes, were 0.5 eV too low on average. About a fifth of the library was added after this comparison: most of its magnets, ordered alloys and semimetals, every crystal of over 24 atoms, and those with Pr, Nd or a noble gas. Eleven electron barriers with those metals, seven of them Cr's, were then 0.77 eV off, or 0.43 without Cr on BN, which was 2.2 eV too low. Three more were stopped unfinished.", "properties": {"electron barrier": {"bar": "missed, with an error in a change of substrate of 0.63 eV, against a bar of 0.40 and 1.31 for predicting no change", "least_change_taken_as_resolved": "0.65 eV"}, "hole barrier": {"bar": "missed, with an error in a change of substrate of 0.80 eV, against a bar of 0.40 and 1.71 for predicting no change", "least_change_taken_as_resolved": "0.8 eV"}}, "failed": {"a barrier's change between two metals on one substrate": "an error of 0.44 eV, against a bar of 0.40 and 0.38 for predicting no change", "work of separation": "an error in a change of 1.04 J/m², against a bar of 0.45 and 0.54 for predicting no change"}}, "known_limit": "Against measurements of liquid metals on crystals with a gap, this method's works of separation did worse than predicting no change. They are those of ideal, clean faces, and can be many times the measured ones, above all on diamond, SiC and nitrides. Where our DFT code holds a lanthanide's 4f shell in the core, it uses pslibrary's PAW files with an added f projector. That projector was set by agreement with VASP, so a repeat in VASP isn't wholly independent. Our DFT code often warns that a k-mesh, which is shifted off Γ, lacks the crystal's symmetry. For 107 bulk crystals with that warning, the HSE06 gaps were within 0.1 eV of VASP's. Its effect on the slabs is untested.", "warnings": ["The 4f electrons of Tm are held in the core, as for a trivalent atom, by pslibrary's PAW files with an added f projector that was set by agreement with VASP.", "Nothing tests how far the two crystals would react in time, or whether this interface could be grown. Other faces, endings or oxygen contents can give very different values."], "caution": "Some of these results are doubtful; see the notes after them.", "substrate": {"formula": "CaCrO4", "space_group": "I4_1/amd", "lattice_lengths_A": [7.217, 7.217, 6.256], "face": "(101)", "cells_in_the_ending": 1, "outer_planes_before_relaxing": "O, CrO at 1.7 Å, O₂ at 2.4 Å, Ca at 2.8 Å", "on_the_relaxed_bare_face": "each element's outermost atom lies at a depth of 0.0 Å for O, 1.5 Å for Cr and 2.7 Å for Ca", "hse06_gap_eV": 3.56, "r2scan_rvv10_gap_without_spin_orbit_coupling_eV": 2.47, "spin_orbit_coupling_included": false, "bare_ionisation_energy_eV": 9.73, "bare_electron_affinity_eV": 6.17}, "film": {"formula": "TmAu", "space_group": "Pm-3m", "lattice_lengths_A": [3.51, 3.51, 3.51], "face": "(110)", "cells_in_the_ending": 1, "outer_planes_before_relaxing": "TmAu, TmAu at 2.5 Å", "on_the_relaxed_bare_face": "each element's outermost atom lies at a depth of 0.0 Å for Tm and 0.3 Å for Au", "note": "The lattice lengths are the unstrained crystal's, and the bare levels the strained film's.", "bare_work_function_eV": 3.6}, "fit": "2 cells of TmAu(110) on 1 of CaCrO₄(101), with [1-1-1] along [1-1-1], in 34.5 Å² and 68 atoms; the film is strained by +2.8% and −3.8% in the plane and +0.4% along its normal", "values": {"electron_barrier_eV": 0.22, "hole_barrier_eV": 3.34, "work_of_separation_J_per_m2": 3.2, "shortest_distance_across_A": 2.11, "interface_dipole_eV": -2.79}, "standard_errors": {"electron_barrier_eV": 0.2, "hole_barrier_eV": 0.2, "interface_dipole_eV": 0.2}, "definitions": {"electron_barrier_eV": "The substrate's conduction edge less the Fermi level.", "hole_barrier_eV": "The Fermi level less the substrate's valence edge.", "work_of_separation_J_per_m2": "The energy to part the interface into two relaxed slabs, with the film still strained.", "shortest_distance_across_A": "The shortest distance between an atom of the substrate and one of the film.", "interface_dipole_eV": "How far joining raises the film's levels against the substrate's, from where a common vacuum level puts them.", "standard_errors": "Rough allowances for tied endings, a field in a slab, charge in r²SCAN's bands or a semimetal's gap on the k-mesh. They aren't statistical, and leave out the method's own error."}, "search": ["the learned potential PET-MAD, with D3's dispersion, relaxed 32 placings of 2 pairs of endings, and has a work of separation of 3.11 J/m² for this one", "CaCrO₄ ends, before relaxing and in one cell of its face, in O, CrO at 1.7 Å, O₂ at 2.4 Å, Ca at 2.8 Å", "TmAu ends, before relaxing and in one cell of its face, in TmAu, TmAu at 2.5 Å", "the potential has no spin, and was given Y in place of Tm"], "other_endings": ["in the same DFT with CaCrO₄ ending in Ca, O₂ at 0.4 Å, O at 0.7 Å, CrO at 1.1 Å, which ranks 0.43 J/m² behind: electron barrier 0.16 eV, hole barrier 3.40 eV, dipole +0.19 eV and work of separation 2.71 J/m², with a bare ionisation energy of 6.81 eV for CaCrO₄ and Tm–O nearest across (its joined cell's furthest atom, of Ca, moved 1.46 Å; less sure, for charge in r²SCAN's own bands, a rearranged joined cell and a slab that may have changed form)"], "bonding": "shortest distance across 2.11 Å (Tm–O, the film's atom first); contacts within 1.17 times their covalent radii and 0.7 Å of both atoms' shortest: Tm–O 20.3 per nm² at 2.11–2.43 Å, Au–Cr 2.9 per nm² at 2.49 Å, Au–Ca 2.9 per nm² at 3.53 Å", "structure": {"cell_A": [[5.986, 0.0, 0.0], [1.635, 5.758, 0.0], [0.0, 0.0, 44.8]], "symbols": "O Cr O O O Ca Ca O O O O Cr Cr O O O O Ca Ca O O O O Cr Cr O O O O Ca Ca O O O O Cr Cr O O O O Ca Ca O O O Cr O Tm Au Tm Au Tm Au Tm Au Tm Au Tm Au Tm Au Tm Au Tm Au Tm Au", "substrate_atoms": 48, "positions_from_the_learned_potential_A": [[6.49, 4.91, 6.59], [6.77, 5.12, 8.12], [0.44, 0.34, 8.31], [5.41, 5.76, 8.89], [1.04, 3.63, 8.89], [2.05, 1.55, 9.29], [5.25, 3.97, 10.51], [3.47, 5.5, 10.92], [6.24, 1.83, 10.92], [3.29, 2.49, 11.18], [6.85, 5.17, 11.6], [0.53, 0.4, 11.66], [3.53, 2.67, 12.81], [4.83, 3.65, 12.92], [0.81, 0.62, 13.25], [2.23, 3.33, 13.57], [3.81, 1.24, 13.57], [6.54, 4.94, 13.99], [1.91, 1.44, 15.18], [6.22, 3.06, 15.59], [4.64, 5.15, 15.59], [0.01, 0.01, 15.92], [3.59, 2.71, 16.26], [4.9, 3.71, 16.36], [0.28, 0.21, 17.54], [1.59, 1.2, 17.63], [5.17, 3.9, 17.98], [4.95, 0.86, 18.3], [2.17, 4.52, 18.3], [3.27, 2.47, 18.72], [6.26, 4.73, 19.9], [2.95, 0.59, 20.32], [1.37, 2.68, 20.32], [4.37, 3.3, 20.65], [0.32, 0.25, 20.93], [1.63, 1.23, 21.04], [4.6, 3.47, 22.25], [5.91, 4.45, 22.43], [1.81, 1.37, 22.69], [3.27, 4.12, 23.0], [4.8, 2.01, 23.0], [7.61, 5.76, 23.3], [2.9, 2.24, 24.44], [1.43, 3.74, 25.33], [3.33, 0.37, 25.79], [4.51, 3.47, 25.8], [6.06, 4.68, 25.8], [6.01, 0.48, 25.66], [3.2, 4.73, 38.21], [2.38, 1.85, 37.83], [3.47, 0.41, 35.45], [0.48, 0.41, 35.73], [3.21, 4.72, 32.9], [2.4, 1.84, 32.9], [3.22, 0.38, 30.27], [0.21, 0.67, 30.08], [3.1, 4.96, 26.68], [2.1, 2.05, 28.11], [5.37, 1.85, 38.21], [6.19, 4.73, 37.83], [1.3, 3.29, 35.45], [4.29, 3.29, 35.73], [5.39, 1.84, 32.9], [6.21, 4.72, 32.9], [1.45, 3.43, 30.48], [4.43, 3.14, 30.18], [5.02, 1.76, 27.08], [6.2, 4.61, 28.3]], "relaxed_positions_A": [[6.49, 4.91, 6.59], [6.77, 5.12, 8.12], [0.44, 0.34, 8.31], [5.41, 5.76, 8.89], [1.04, 3.63, 8.89], [2.05, 1.55, 9.29], [5.25, 3.97, 10.51], [3.47, 5.5, 10.92], [6.24, 1.83, 10.92], [3.29, 2.49, 11.18], [6.85, 5.17, 11.6], [0.53, 0.4, 11.66], [3.53, 2.67, 12.81], [4.83, 3.65, 12.92], [0.81, 0.62, 13.25], [2.23, 3.33, 13.57], [3.81, 1.24, 13.57], [6.54, 4.94, 13.99], [1.91, 1.44, 15.18], [6.22, 3.06, 15.59], [4.64, 5.15, 15.59], [0.01, 0.01, 15.92], [3.59, 2.71, 16.26], [4.9, 3.71, 16.36], [0.28, 0.21, 17.54], [1.59, 1.2, 17.63], [5.17, 3.9, 17.98], [4.95, 0.86, 18.3], [2.17, 4.52, 18.3], [3.27, 2.47, 18.72], [6.26, 4.73, 19.9], [2.95, 0.59, 20.32], [1.37, 2.68, 20.32], [4.37, 3.3, 20.65], [0.29, 0.25, 20.91], [1.61, 1.22, 21.02], [4.55, 3.47, 22.27], [5.88, 4.43, 22.49], [1.78, 1.38, 22.67], [3.22, 4.15, 22.97], [4.7, 2.01, 23.06], [7.57, 5.83, 23.29], [2.7, 2.25, 24.47], [1.62, 4.22, 25.15], [3.6, 0.34, 25.67], [4.46, 3.44, 25.73], [5.99, 4.45, 25.67], [6.67, 1.09, 25.61], [3.42, 4.71, 37.91], [2.61, 1.84, 37.52], [3.7, 0.39, 35.15], [0.7, 0.4, 35.42], [3.44, 4.71, 32.59], [2.62, 1.83, 32.59], [3.47, 0.4, 30.03], [0.42, 0.6, 29.96], [3.17, 5.13, 26.51], [2.21, 2.01, 27.96], [5.6, 1.84, 37.91], [6.42, 4.71, 37.52], [1.52, 3.27, 35.15], [4.51, 3.28, 35.42], [5.62, 1.83, 32.59], [6.43, 4.71, 32.59], [1.62, 3.39, 30.25], [4.63, 3.2, 30.21], [5.1, 1.7, 26.89], [6.49, 4.63, 28.09]], "largest_force_eV_per_A": 0.068}, "notes_on_the_results": {"warnings": ["The Fermi level has reached r²SCAN's own conduction band, whose carriers hold it back, so the barriers are less sure. The edges are read just behind the relaxed atoms.", "The joined cell has rearranged, moving an atom of O in CaCrO₄ by 3.5 Å and an atom of Tm in TmAu by 1.2 Å, and another search could end elsewhere.", "The crystals have begun to react or mix, and the values include that. These atoms have lost at least half of their shortest bonds to their own crystal, and are bonded to the other: 1 O of CaCrO₄ (from Cr to Tm).", "In the joined cell, through much of the slab of TmAu, some distances between neighbours have changed by about 0.3 Å beyond any strain, so it may no longer have the structure that is named."]}, "run_times": ["structure search with the learned potential PET-MAD and D3 (68 atoms): 224 s on 16 vCPUs (AMD EPYC).", "r²SCAN+rVV10 potentials and edges of a bulk crystal in our DFT code (12 atoms): 6 s on 16 vCPUs (Intel Xeon).", "HSE06 band edges of a bulk crystal in our DFT code (12 atoms): 11 s on 16 vCPUs (Intel Xeon).", "r²SCAN+rVV10 relaxation of a slab in our DFT code, 5 runs (20 to 68 atoms): 58 to 426 s each on 16 vCPUs (Intel Xeon).", "r²SCAN+rVV10 single point of a slab in our DFT code, 5 runs (20 to 68 atoms): 67 to 260 s each on 16 vCPUs (Intel Xeon)."]}